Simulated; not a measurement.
{"material": "Fm-3m BaSe(100) on F-43m InSb(100)", "family": "junctions of semiconductors and insulators", "design": {"substrate": "InSb", "film": "BaSe", "fit": 1}, "method": "One abrupt interface between two stoichiometric slabs in vacuum, at 0 K, with the film strained to the substrate. Indices are on the axes of each space group's standard setting. Each crystal was relaxed beforehand in r²SCAN+rVV10 in VASP. The learned potential PET-MAD ranked its faces and endings, and with D3 chose the arrangement, and but for magnetic metals and some other magnets set the film's thinning and inner displacements and each slab's far face, which DFT holds as they are. r²SCAN+rVV10 in our DFT code (PAW, 480 eV, dipole correction) relaxed up to 6 Å on each side of the interface, and the same atoms of each slab alone, for up to three pairs of endings. The values are those of the pair with the highest work of separation less the cost of its two cuts, which is the potential's less what the bare slabs gain in DFT. Band edges are those of the unstrained bulk crystals in HSE06, plus any spin–orbit shift from r²SCAN in VASP, lined up by the atoms' potentials in each slab's middle, and followed to the interface along any field there.", "check_against_measurements": {"summary": "The valence offsets were compared with published measurements on 103 pairs, whatever face was measured, and the conduction offsets on 40, many of them derived from measured gaps. They were 0.91 and 0.93 eV off (root mean square). Half of the valence offsets were within 0.38 eV, but 19 missed by over 1 eV, and the worst by 3.9 eV. Sorted afterwards, those with a face that is said to be made neutral by a partly filled plane, or with a warning of a field, did no better than predicting no change, and those with a gap of over 6 eV were about 1.2 eV off. The work and the dipole are unchecked. About a fifth of the library was added after this comparison: most of its magnets, ordered alloys and semimetals, every crystal of over 24 atoms, and those with Pr, Nd or a noble gas.", "properties": {"valence offset": {"bar": "missed, with a mean error in a change of 0.92 eV, against a bar of 0.35 and 1.76 for predicting no change", "least_change_taken_as_resolved": "0.95 eV"}, "conduction offset": {"bar": "missed, with a mean error in a change of 0.70 eV, against a bar of 0.35 and 1.42 for predicting no change", "least_change_taken_as_resolved": "0.95 eV"}}}, "known_limit": "Our DFT code often warns that a k-mesh, which is shifted off Γ, lacks the crystal's symmetry. For 107 bulk crystals with that warning, the HSE06 gaps were within 0.1 eV of VASP's. Its effect on the slabs is untested.", "warnings": ["Nothing tests how far the two crystals would react in time, or whether this interface could be grown. Other faces, endings or oxygen contents can give very different values."], "caution": "Some of these results are doubtful; see the notes after them.", "substrate": {"formula": "InSb", "space_group": "F-43m", "lattice_lengths_A": [6.528, 6.528, 6.528], "face": "(100)", "cells_in_the_ending": 2, "outer_planes_before_relaxing": "In, Sb₂ at 1.6 Å", "on_the_relaxed_bare_face": "each element's outermost atom lies at a depth of 0.0 Å for In and 0.1 Å for Sb", "hse06_gap_eV": 0.09, "r2scan_rvv10_gap_without_spin_orbit_coupling_eV": 0.09, "spin_orbit_coupling_included": true, "bare_ionisation_energy_eV": 4.37, "bare_electron_affinity_eV": 4.29}, "film": {"formula": "BaSe", "space_group": "Fm-3m", "lattice_lengths_A": [6.609, 6.609, 6.609], "face": "(100)", "cells_in_the_ending": 1, "outer_planes_before_relaxing": "BaSe, BaSe at 3.3 Å", "on_the_relaxed_bare_face": "each element's outermost atom lies at a depth of 0.0 Å for Se and 0.0 Å for Ba", "note": "The lattice lengths are the unstrained crystal's, and the bare levels the strained film's.", "hse06_gap_eV": 2.67, "r2scan_rvv10_gap_without_spin_orbit_coupling_eV": 2.31, "spin_orbit_coupling_included": true, "bare_ionisation_energy_eV": 4.69, "bare_electron_affinity_eV": 2.02}, "fit": "2 cells of BaSe(100) on 2 of InSb(100), with [010] along [001], in 42.6 Å² and 52 atoms; the film is strained by −1.2% and −1.2% in the plane and +0.7% along its normal", "values": {"valence_offset_eV": -1.71, "conduction_offset_eV": 0.87, "work_of_separation_J_per_m2": 0.57, "shortest_distance_across_A": 2.77, "interface_dipole_eV": -1.39, "alignment": "straddling (type I), with the lower conduction edge in InSb and the higher valence edge in InSb"}, "standard_errors": {}, "definitions": {"valence_offset_eV": "The film's valence edge less the substrate's.", "conduction_offset_eV": "The film's conduction edge less the substrate's.", "work_of_separation_J_per_m2": "The energy to part the interface into two relaxed slabs, with the film still strained.", "shortest_distance_across_A": "The shortest distance between an atom of the substrate and one of the film.", "interface_dipole_eV": "How far joining raises the film's levels against the substrate's, from where a common vacuum level puts them."}, "search": ["the learned potential PET-MAD, with D3's dispersion, relaxed 32 placings of 2 pairs of endings, and has a work of separation of 0.63 J/m² for this one", "InSb(100) is made neutral by a partly filled outer plane, and ends, before relaxing and in 2 cells of its face, in In, Sb₂ at 1.6 Å", "BaSe ends, before relaxing and in one cell of its face, in BaSe, BaSe at 3.3 Å"], "other_endings": ["in the same DFT with InSb ending in Sb, In₂ at 1.6 Å, which ranks 0.30 J/m² behind: valence offset −2.02 eV, conduction offset +0.56 eV, dipole −2.42 eV and work of separation 0.54 J/m², with a bare ionisation energy of 5.10 eV for InSb and Se–Sb nearest across (its joined cell's furthest atom, of In, moved 2.29 Å; less sure, for a field in a slab, next to no gap in the joined cell and a rearranged joined cell)"], "bonding": "shortest distance across 2.77 Å (Se–In, the film's atom first); contacts within 1.17 times their covalent radii and 0.7 Å of both atoms' shortest: Se–In 2.3 per nm² at 2.77 Å, Ba–Sb 4.7 per nm² at 3.65 Å", "structure": {"cell_A": [[4.616, 4.616, 0.0], [-4.616, 4.616, 0.0], [0.0, 0.0, 53.76]], "symbols": "In Sb Sb In In Sb Sb In In Sb Sb In In Sb Sb In In Sb Sb In In Sb Sb In In Sb Sb In Ba Se Ba Se Ba Se Ba Se Ba Se Ba Se Ba Se Ba Se Ba Se Ba Se Ba Se Ba Se", "substrate_atoms": 28, "positions_from_the_learned_potential_A": [[-2.29, 6.9, 7.1], [-0.36, 2.31, 7.08], [0.4, 6.92, 7.08], [-4.61, 4.61, 8.78], [0.0, 4.61, 8.77], [2.31, 4.6, 10.43], [-2.3, 4.63, 10.43], [-2.31, 6.92, 12.05], [-2.31, 2.31, 12.05], [0.0, 2.31, 13.68], [0.0, 6.92, 13.68], [-4.62, 4.62, 15.31], [0.0, 4.62, 15.31], [2.31, 4.62, 16.94], [-2.31, 4.62, 16.94], [2.31, 2.31, 18.57], [-2.31, 2.31, 18.57], [-0.0, 2.31, 20.21], [0.0, 6.92, 20.21], [-4.62, 4.62, 21.84], [0.0, 4.62, 21.84], [2.3, 4.62, 23.44], [-2.29, 4.62, 23.46], [2.24, 2.33, 25.09], [2.25, 6.91, 25.09], [-0.04, 1.93, 26.78], [-0.04, 7.32, 26.77], [-0.27, 4.63, 27.38], [3.69, 4.63, 46.66], [1.38, 6.94, 46.68], [1.38, 6.94, 43.41], [3.69, 4.63, 43.41], [3.69, 4.62, 40.08], [1.38, 6.93, 40.08], [1.38, 6.93, 36.76], [3.69, 4.62, 36.76], [3.67, 4.63, 33.45], [1.37, 6.95, 33.43], [1.39, 6.98, 30.08], [3.61, 4.63, 30.29], [-0.93, 4.63, 46.66], [1.38, 2.32, 46.68], [1.38, 2.32, 43.41], [-0.93, 4.63, 43.41], [-0.93, 4.62, 40.08], [1.38, 2.32, 40.08], [1.38, 2.32, 36.76], [-0.93, 4.62, 36.76], [-0.92, 4.62, 33.44], [1.37, 2.3, 33.43], [1.4, 2.27, 30.08], [-0.88, 4.63, 30.07]], "relaxed_positions_A": [[-2.29, 6.9, 7.1], [-0.36, 2.31, 7.08], [0.4, 6.92, 7.08], [-4.61, 4.61, 8.78], [0.0, 4.61, 8.77], [2.31, 4.6, 10.43], [-2.3, 4.63, 10.43], [-2.31, 6.92, 12.05], [-2.31, 2.31, 12.05], [0.0, 2.31, 13.68], [0.0, 6.92, 13.68], [-4.62, 4.62, 15.31], [0.0, 4.62, 15.31], [2.31, 4.62, 16.94], [-2.31, 4.62, 16.94], [2.31, 2.31, 18.57], [-2.31, 2.31, 18.57], [0.0, 2.31, 20.21], [0.0, 6.92, 20.21], [-4.62, 4.62, 21.84], [0.0, 4.62, 21.84], [2.3, 4.62, 23.44], [-2.29, 4.62, 23.47], [2.25, 2.33, 25.09], [2.25, 6.91, 25.08], [-0.03, 1.95, 26.77], [-0.03, 7.29, 26.77], [-0.25, 4.62, 27.41], [3.68, 4.63, 46.69], [1.37, 6.94, 46.71], [1.37, 6.94, 43.44], [3.68, 4.63, 43.43], [3.67, 4.62, 40.11], [1.37, 6.93, 40.11], [1.37, 6.93, 36.78], [3.67, 4.62, 36.78], [3.66, 4.63, 33.48], [1.36, 6.95, 33.44], [1.37, 6.98, 30.13], [3.59, 4.62, 30.31], [-0.94, 4.63, 46.69], [1.37, 2.32, 46.71], [1.37, 2.32, 43.44], [-0.94, 4.63, 43.43], [-0.94, 4.62, 40.11], [1.37, 2.32, 40.11], [1.37, 2.32, 36.78], [-0.94, 4.62, 36.78], [-0.92, 4.63, 33.48], [1.36, 2.3, 33.44], [1.37, 2.27, 30.13], [-0.9, 4.62, 30.1]], "largest_force_eV_per_A": 0.047}, "notes_on_the_results": {"warnings": ["InSb's bare levels, and so the dipole, are those of its partly filled plane, and may be far from a real surface's. So may the line-up, where the crystals hardly bond.", "r²SCAN inverts InSb's bands, at least with spin–orbit coupling, so its shifts are those of its p and s levels at Γ, which were told apart once beforehand. Its edges are less sure for that.", "Alone, the slab of InSb has rearranged, moving an atom of In by 1.4 Å, much as in the joined cell. Its bare levels are that slab's, and the work is measured against it."]}, "run_times": ["structure search with the learned potential PET-MAD and D3 (52 atoms): 94 s on 16 vCPUs (AMD EPYC).", "r²SCAN+rVV10 potentials and edges of a bulk crystal in our DFT code, 2 runs (2 atoms): 5 to 7 s each on 16 vCPUs (AMD EPYC, Intel Xeon).", "HSE06 band edges of a bulk crystal in our DFT code, 2 runs (2 atoms): 6 s each on 16 vCPUs (AMD EPYC).", "r²SCAN+rVV10 relaxation of a slab in our DFT code, 5 runs (24 to 52 atoms): 49 to 578 s each on 16 vCPUs (AMD EPYC, Intel Xeon).", "r²SCAN+rVV10 single point of a slab in our DFT code, 5 runs (24 to 52 atoms): 19 to 144 s each on 16 vCPUs (AMD EPYC, Intel Xeon)."]}